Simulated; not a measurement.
{"formula": "SrPdPt3B", "space_group": "P6/mmm", "property": "Bader charges", "method": {"name": "r²SCAN, with Bader's analysis of the density", "program": "our DFT code", "known_error": "In our tests on over 100 crystals, our DFT code's and VASP's mean charges of an element differed by 0.01 e in the median, and by about 0.3 e at most, in perchlorates, where our DFT code's match a calculation with all the electrons."}, "notes": ["A Bader charge is not an oxidation state: in a salt it's usually smaller, and in an alloy it also counts how the atoms share the space.", "Our own script averages the atoms' charges, and gives any maximum of the density on a bond between two like atoms of a non-metal or metalloid to those atoms.", "Electrons between the atoms, as in an electride, count as an atom's unless the density has a maximum there.", "The values leave out spin–orbit coupling."], "structure": {"cell": {"a": 5.524, "c": 7.586}, "sites": [["Sr", "1a", 0, 0, 0], ["Sr", "1b", 0, 0, 0.5], ["Pd", "2c", "1/3", "2/3", 0], ["Pt", "6i", 0.5, 0, 0.3012], ["B", "2d", "1/3", "2/3", 0.5]], "relaxed_in": "r²SCAN", "starting_structure": "a guess, made by putting other elements into another crystal's structure, and relaxing or resizing it with learned potentials"}, "values": {"mean_charges_e": {"Sr": 1.44, "Pd": -0.23, "Pt": -0.52, "B": 0.35}, "mean_basin_volumes_Å3": {"Sr": 16.9, "Pd": 18.3, "Pt": 19.6, "B": 6.3}}, "ground_state": {"method": "r²SCAN", "program": "our DFT code", "energy_above_hull_meV_per_atom": 0, "magnetic_order": "none"}, "run_times": {"this_property": ["Our DFT code, r²SCAN single point with Bader charges (12 atoms, 567 k-points): 39 s on 4 vCPUs (AMD EPYC)."]}}